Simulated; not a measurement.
{"formula": "Sr9As4S15", "space_group": "R3m", "property": "surface energy and band edges", "of": {"face": "(1 0 -1 0)", "terminations": ["2 S, with As at 0.20 Å beneath it as cut", "2 S, with Sr2S2 at 0.10 Å beneath it as cut"]}, "method": {"name": "r²SCAN+rVV10 on a slab", "program": "dft"}, "notes": ["The cut breaks 14.5 Sr–S (3.00 to 3.19 Å) and 0.7 As–S (2.31 Å) bonds per nm², for the two new faces together.", "The slab's two sides differ, so its energy and stress are their means, and any pair of numbers is in the order of the terminations.", "The slab is bare and stoichiometric. A learned potential (PET-OMat) chose its cut.", "The remaining notes are on the crystal's structure and ground state.", "The gap in r²SCAN+rVV10 is typically 20 to 30% too narrow, by our tests."], "caution": "Some of these results are doubtful; see the notes after them.", "structure": {"cell": {"a": 18.093, "c": 7.6}, "sites": [["Sr", "9b", 0.0844, 0.9156, 0], ["Sr", "18c", 0.1065, 0.4221, 0.1534], ["As", "3a", 0, 0, 0.5822], ["As", "9b", 0.1923, 0.8077, 0.7145], ["S", "9b", 0.146, 0.854, 0.3019], ["S", "9b", 0.2522, 0.7478, 0.891], ["S", "9b", 0.2694, 0.7306, 0.3888], ["S", "18c", 0.0264, 0.4197, 0.5011]], "relaxed_in": "r²SCAN+rVV10", "starting_structure": "a guess, made by putting other elements into another crystal's structure, and relaxing or resizing it with learned potentials", "slab": {"atoms": 84, "thickness_A": 15.7, "surface_cell": {"a": 7.6, "b": 18.09, "gamma": 90.0}}}, "values": {"mean_surface_energy_J_per_m2": null, "ionisation_energy_eV": null, "electron_affinity_eV": null}, "ground_state": {"method": "r²SCAN+rVV10", "program": "dft", "energy_above_hull_meV_per_atom": 0, "magnetic_order": "none"}, "notes_on_the_results": {"notes": ["As cut, the slab has an electric field inside, from a polar cut or from charge that passes between its sides, and it wasn't relaxed. Another termination of this face needn't have one. Such a field tilts a slab's levels, and makes its energy depend on its thickness. So its figures are unreliable, and none is given as a value."], "on_the_method": {"known_error": "None applies, since it gives no value."}}, "run_times": {"this_property": ["The learned potential PET-OMat, first guess at the structure, which DFT may not use (28 atoms): 13 s on 4 vCPUs (AMD EPYC).", "The learned potential PET-OMat, screening and relaxations of candidate slabs, 6 runs: from 90 s (at most 128 atoms, 1 face) to 6.3 min (at most 128 atoms, 12 faces) on 16 vCPUs (AMD EPYC), summing to 16 min.", "r²SCAN+rVV10 single point, 21 runs: from 26 s (28 atoms, 48 k-points) to 10 min (140 atoms, 24 k-points, cell with vacuum) on 16 vCPUs (AMD EPYC), summing to 54 min.", "r²SCAN+rVV10 single point, 5 runs (28 atoms): from 25 s (20 k-points) to 71 s (30 k-points) on 4 vCPUs, summing to 3.3 min.", "r²SCAN+rVV10 relaxation in a fixed cell, 2 runs (cell with vacuum): 67 s (56 atoms, 6 k-points, 10 steps) and 3.4 min (84 atoms, 9 k-points, 11 steps) on 16 vCPUs (AMD EPYC).", "r²SCAN+rVV10 single point with band energies (84 atoms, 12 k-points, bands at 17 k-points, cell with vacuum): 3.1 min on 16 vCPUs (AMD EPYC).", "r²SCAN+rVV10 single point with band energies (28 atoms, 3×3×3 k-mesh, bands at 1 k-point): 22 s on 4 vCPUs (AMD EPYC).", "HSE06 single point with band energies (28 atoms, 3×3×3 k-mesh, bands at 2 k-points): 51 s on 32 vCPUs (AMD EPYC).", "Together these used 22 vCPU-hours.", "These runs were for 8 cuts of its faces together."]}}